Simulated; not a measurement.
{"material": "P2₁/m TiS₃(001) on F-43m AlSb(110)", "family": "junctions of semiconductors and insulators", "design": {"substrate": "AlSb", "film": "TiS3", "fit": 1}, "method": "One abrupt interface between two stoichiometric slabs in vacuum, at 0 K, with the film strained to the substrate. Indices are on the axes of each space group's standard setting. Each crystal was relaxed beforehand in r²SCAN+rVV10 in VASP. The learned potential PET-MAD ranked its faces and endings, and with D3 chose the arrangement, and but for magnetic metals and some other magnets set the film's thinning and inner displacements and each slab's far face, which DFT holds as they are. r²SCAN+rVV10 in our DFT code (PAW, 480 eV, dipole correction) relaxed up to 6 Å on each side of the interface, and the same atoms of each slab alone, for up to three pairs of endings. The values are those of the pair with the highest work of separation less the cost of its two cuts, which is the potential's less what the bare slabs gain in DFT. Band edges are those of the unstrained bulk crystals in HSE06, plus any spin–orbit shift from r²SCAN in VASP, lined up by the atoms' potentials in each slab's middle, and followed to the interface along any field there.", "check_against_measurements": {"summary": "The valence offsets were compared with published measurements on 103 pairs, whatever face was measured, and the conduction offsets on 40, many of them derived from measured gaps. They were 0.91 and 0.93 eV off (root mean square). Half of the valence offsets were within 0.38 eV, but 19 missed by over 1 eV, and the worst by 3.9 eV. Sorted afterwards, those with a face that is said to be made neutral by a partly filled plane, or with a warning of a field, did no better than predicting no change, and those with a gap of over 6 eV were about 1.2 eV off. The work and the dipole are unchecked. About a fifth of the library was added after this comparison: most of its magnets, ordered alloys and semimetals, every crystal of over 24 atoms, and those with Pr, Nd or a noble gas.", "properties": {"valence offset": {"bar": "missed, with a mean error in a change of 0.92 eV, against a bar of 0.35 and 1.76 for predicting no change", "least_change_taken_as_resolved": "0.95 eV"}, "conduction offset": {"bar": "missed, with a mean error in a change of 0.70 eV, against a bar of 0.35 and 1.42 for predicting no change", "least_change_taken_as_resolved": "0.95 eV"}}}, "known_limit": "Our DFT code often warns that a k-mesh, which is shifted off Γ, lacks the crystal's symmetry. For 107 bulk crystals with that warning, the HSE06 gaps were within 0.1 eV of VASP's. Its effect on the slabs is untested.", "warnings": ["Nothing tests how far the two crystals would react in time, or whether this interface could be grown. Other faces, endings or oxygen contents can give very different values."], "caution": "Some of these results are doubtful; see the notes after them.", "substrate": {"formula": "AlSb", "space_group": "F-43m", "lattice_lengths_A": [6.165, 6.165, 6.165], "face": "(110)", "cells_in_the_ending": 1, "outer_planes_before_relaxing": "AlSb, AlSb at 2.2 Å", "on_the_relaxed_bare_face": "each element's outermost atom lies at a depth of 0.0 Å for Sb and 0.8 Å for Al", "hse06_gap_eV": 1.55, "r2scan_rvv10_gap_without_spin_orbit_coupling_eV": 1.45, "spin_orbit_coupling_included": true, "bare_ionisation_energy_eV": 5.07, "bare_electron_affinity_eV": 3.51}, "film": {"formula": "TiS3", "space_group": "P2_1/m", "lattice_lengths_A": [4.988, 3.403, 8.81], "face": "(001)", "cells_in_the_ending": 1, "outer_planes_before_relaxing": "S₂, Ti at 1.5 Å, S at 2.4 Å", "on_the_relaxed_bare_face": "each element's outermost atom lies at a depth of 0.0 Å for S and 1.5 Å for Ti", "note": "The lattice lengths are the unstrained crystal's, and the bare levels the strained film's.", "hse06_gap_eV": 1.09, "r2scan_rvv10_gap_without_spin_orbit_coupling_eV": 0.49, "spin_orbit_coupling_included": false, "bare_ionisation_energy_eV": 5.97, "bare_electron_affinity_eV": 4.89}, "fit": "3 cells of TiS₃(001) on 2 of AlSb(110), with [1-10] along [001], in 53.8 Å² and 116 atoms; the film is strained by +4.6% and +0.9% in the plane and −1.5% along its normal", "values": {"valence_offset_eV": -0.02, "conduction_offset_eV": -0.49, "work_of_separation_J_per_m2": 0.35, "shortest_distance_across_A": 2.25, "interface_dipole_eV": 0.88, "alignment": "between types I and II, as the two valence edges are nearly level"}, "standard_errors": {}, "definitions": {"valence_offset_eV": "The film's valence edge less the substrate's.", "conduction_offset_eV": "The film's conduction edge less the substrate's.", "work_of_separation_J_per_m2": "The energy to part the interface into two relaxed slabs, with the film still strained.", "shortest_distance_across_A": "The shortest distance between an atom of the substrate and one of the film.", "interface_dipole_eV": "How far joining raises the film's levels against the substrate's, from where a common vacuum level puts them."}, "search": ["the learned potential PET-MAD, with D3's dispersion, relaxed 32 placings, and has a work of separation of 0.45 J/m² for this one", "AlSb ends, before relaxing and in one cell of its face, in AlSb, AlSb at 2.2 Å", "TiS₃ ends, before relaxing and in one cell of its face, in S₂, Ti at 1.5 Å, S at 2.4 Å"], "other_endings": [], "bonding": "shortest distance across 2.25 Å (S–Al, the film's atom first); contacts within 1.17 times their covalent radii and 0.7 Å of both atoms' shortest: S–Al 3.7 per nm² at 2.25–2.26 Å, S–Sb 3.7 per nm² at 2.50–2.77 Å", "structure": {"cell_A": [[0.0, 6.165, 0.0], [-8.719, 0.0, 0.0], [0.0, 0.0, 60.48]], "symbols": "Al Sb Al Sb Al Sb Al Sb Al Sb Al Sb Al Sb Al Sb Al Sb Al Sb Al Sb Al Sb Al Sb Al Sb Al Sb Al Sb Al Sb Al Sb Al Sb Al Sb Al Sb Al Sb S S Ti S S Ti S S S S Ti S S Ti S S S S Ti S S Ti S S S S Ti S S Ti S S S S Ti S S Ti S S S S Ti S S Ti S S S S Ti S S Ti S S S S Ti S S Ti S S S S Ti S S Ti S S", "substrate_atoms": 44, "positions_from_the_learned_potential_A": [[-4.37, 0.49, 7.61], [-2.18, 1.73, 6.8], [-2.18, 3.06, 9.12], [-4.36, 4.61, 9.26], [-4.36, 0.02, 11.42], [-2.18, 1.57, 11.38], [-2.18, 3.08, 13.58], [-4.36, 4.62, 13.58], [-4.36, 0.0, 15.76], [-2.18, 1.54, 15.76], [-2.18, 3.08, 17.94], [-4.36, 4.62, 17.94], [-4.36, 0.0, 20.12], [-2.18, 1.54, 20.12], [-2.18, 3.08, 22.3], [-4.36, 4.62, 22.3], [-4.38, 0.0, 24.45], [-2.18, 1.51, 24.46], [-2.19, 3.16, 26.51], [-4.39, 4.6, 26.61], [-4.31, 0.06, 28.65], [-2.14, 1.51, 28.56], [-0.01, 0.49, 7.61], [-6.54, 1.73, 6.8], [-6.54, 3.06, 9.12], [-8.72, 4.61, 9.26], [-0.0, 0.02, 11.42], [-6.54, 1.57, 11.38], [-6.54, 3.08, 13.58], [-8.72, 4.62, 13.58], [0.0, 0.0, 15.76], [-6.54, 1.54, 15.76], [-6.54, 3.08, 17.94], [0.0, 4.62, 17.94], [-8.72, 0.0, 20.12], [-6.54, 1.54, 20.12], [-6.54, 3.08, 22.3], [-8.72, 4.62, 22.3], [-8.71, 0.01, 24.44], [-6.54, 1.54, 24.49], [-6.57, 3.15, 26.59], [-0.02, 4.62, 26.62], [-8.7, 6.15, 28.74], [-6.56, 1.44, 28.62], [-6.6, 5.29, 53.68], [-8.33, 2.83, 53.67], [-1.65, 3.03, 52.22], [-0.2, 5.09, 51.31], [-0.2, 2.0, 50.5], [-7.46, 4.06, 49.6], [-0.8, 4.26, 48.15], [-8.33, 5.9, 48.12], [-0.13, 2.13, 45.11], [-7.66, 3.77, 45.08], [-0.99, 3.97, 43.63], [-8.25, 6.03, 42.73], [-8.26, 2.94, 41.89], [-6.8, 5.0, 40.99], [-0.13, 5.2, 39.54], [-1.86, 2.73, 39.51], [-8.19, 3.07, 36.5], [-6.99, 4.71, 36.47], [-0.33, 4.9, 35.02], [-1.76, 2.85, 34.09], [-7.58, 3.86, 33.31], [-0.37, 1.85, 32.33], [-8.52, 5.68, 30.97], [-1.04, 3.93, 30.94], [-0.78, 1.18, 53.68], [-2.51, 4.89, 53.67], [-4.56, 5.08, 52.22], [-3.1, 0.98, 51.31], [-3.1, 4.06, 50.5], [-1.65, 6.12, 49.6], [-3.7, 0.15, 48.15], [-2.52, 1.79, 48.12], [-3.04, 4.19, 45.11], [-1.84, 5.83, 45.08], [-3.9, 6.02, 43.63], [-2.44, 1.92, 42.73], [-2.45, 5.0, 41.89], [-0.99, 0.89, 40.99], [-3.04, 1.09, 39.54], [-4.76, 4.79, 39.51], [-2.38, 5.12, 36.5], [-1.18, 0.6, 36.47], [-3.24, 0.79, 35.02], [-4.68, 4.91, 34.08], [-1.81, 5.94, 33.31], [-3.17, 3.89, 32.36], [-2.49, 1.86, 31.03], [-4.12, 5.76, 30.91], [-3.69, 3.23, 53.68], [-5.42, 0.78, 53.67], [-7.46, 0.97, 52.22], [-6.01, 3.03, 51.31], [-6.01, 6.11, 50.5], [-4.56, 2.01, 49.6], [-6.61, 2.2, 48.15], [-5.42, 3.85, 48.12], [-5.94, 0.08, 45.11], [-4.75, 1.72, 45.08], [-6.8, 1.91, 43.63], [-5.35, 3.97, 42.73], [-5.35, 0.88, 41.89], [-3.89, 2.94, 40.99], [-5.95, 3.14, 39.54], [-7.67, 0.68, 39.51], [-5.28, 1.01, 36.5], [-4.09, 2.66, 36.47], [-6.14, 2.85, 35.02], [-7.63, 0.78, 34.06], [-4.67, 1.81, 33.31], [-6.19, 5.87, 32.39], [-5.3, 4.02, 30.93], [-6.85, 1.81, 31.08]], "relaxed_positions_A": [[-4.37, 0.49, 7.61], [-2.18, 1.73, 6.8], [-2.18, 3.06, 9.12], [-4.36, 4.61, 9.26], [-4.36, 0.02, 11.42], [-2.18, 1.57, 11.38], [-2.18, 3.08, 13.58], [-4.36, 4.62, 13.58], [-4.36, 0.0, 15.76], [-2.18, 1.54, 15.76], [-2.18, 3.08, 17.94], [-4.36, 4.62, 17.94], [-4.36, 0.0, 20.12], [-2.18, 1.54, 20.12], [-2.18, 3.08, 22.3], [-4.36, 4.62, 22.3], [-4.34, -0.0, 24.49], [-2.15, 1.51, 24.41], [-2.13, 3.11, 26.52], [-4.33, 4.58, 26.65], [-4.27, -0.08, 28.84], [-2.16, 1.4, 28.45], [-0.01, 0.49, 7.61], [-6.54, 1.73, 6.8], [-6.54, 3.06, 9.12], [-8.72, 4.61, 9.26], [-0.0, 0.02, 11.42], [-6.54, 1.57, 11.38], [-6.54, 3.08, 13.58], [-8.72, 4.62, 13.58], [0.0, 0.0, 15.76], [-6.54, 1.54, 15.76], [-6.54, 3.08, 17.94], [0.0, 4.62, 17.94], [-8.72, 0.0, 20.12], [-6.54, 1.54, 20.12], [-6.54, 3.08, 22.3], [-8.72, 4.62, 22.3], [-8.7, -0.03, 24.51], [-6.53, 1.52, 24.48], [-6.52, 3.13, 26.61], [0.03, 4.62, 26.73], [-8.7, 6.19, 28.9], [-6.48, 1.4, 28.63], [-6.65, 5.28, 53.79], [-8.38, 2.83, 53.78], [-1.7, 3.02, 52.32], [-0.25, 5.08, 51.42], [-0.25, 2.0, 50.6], [-7.52, 4.06, 49.7], [-0.85, 4.25, 48.25], [-8.38, 5.9, 48.22], [-0.19, 2.13, 45.21], [-7.71, 3.77, 45.18], [-1.05, 3.96, 43.73], [-8.31, 6.02, 42.83], [-8.31, 2.93, 42.0], [-6.85, 4.99, 41.1], [-0.19, 5.19, 39.65], [-1.91, 2.72, 39.62], [-8.24, 3.06, 36.61], [-7.05, 4.7, 36.58], [-0.38, 4.9, 35.12], [-1.83, 2.87, 34.25], [-7.65, 3.88, 33.39], [-0.43, 1.91, 32.48], [-8.44, 5.93, 31.12], [-1.26, 3.71, 30.99], [-0.84, 1.17, 53.79], [-2.57, 4.88, 53.78], [-4.61, 5.08, 52.32], [-3.16, 0.97, 51.42], [-3.16, 4.05, 50.6], [-1.7, 6.11, 49.7], [-3.76, 0.14, 48.25], [-2.57, 1.79, 48.22], [-3.09, 4.18, 45.21], [-1.9, 5.82, 45.18], [-3.95, 6.01, 43.73], [-2.49, 1.91, 42.83], [-2.5, 4.99, 42.0], [-1.04, 0.88, 41.1], [-3.09, 1.08, 39.65], [-4.82, 4.78, 39.62], [-2.43, 5.12, 36.61], [-1.24, 0.59, 36.58], [-3.29, 0.79, 35.12], [-4.78, 4.89, 34.18], [-1.85, 5.93, 33.42], [-3.27, 3.84, 32.46], [-2.43, 1.99, 31.15], [-4.05, 5.87, 31.08], [-3.74, 3.23, 53.79], [-5.48, 0.77, 53.78], [-7.52, 0.97, 52.32], [-6.06, 3.03, 51.42], [-6.06, 6.11, 50.6], [-4.61, 2.0, 49.7], [-6.66, 2.2, 48.25], [-5.48, 3.84, 48.22], [-6.0, 0.07, 45.21], [-4.8, 1.71, 45.18], [-6.86, 1.9, 43.73], [-5.4, 3.96, 42.83], [-5.41, 0.88, 42.0], [-3.95, 2.94, 41.1], [-6.0, 3.13, 39.65], [-7.72, 0.67, 39.62], [-5.34, 1.01, 36.61], [-4.14, 2.65, 36.58], [-6.2, 2.84, 35.12], [-7.62, 0.8, 34.15], [-4.73, 1.81, 33.4], [-6.18, 5.89, 32.42], [-5.45, 3.87, 30.96], [-6.76, 2.06, 31.03]], "largest_force_eV_per_A": 0.068}, "notes_on_the_results": {"warnings": ["In the slab of TiS₃, the elements' potentials have shifted from the bulk's by amounts that differ by 0.26 eV, and their mean places its edges.", "The crystals have begun to react or mix, and the values include that. These atoms have lost at least half of their shortest bonds to their own crystal, and are bonded to the other: 1 S of TiS₃ (from S to Al)."]}, "run_times": ["structure search with the learned potential PET-MAD and D3 (116 atoms): 222 s on 16 vCPUs (AMD EPYC).", "r²SCAN+rVV10 potentials and edges of a bulk crystal in our DFT code, 2 runs (2 to 8 atoms): 4 to 8 s each on 16 vCPUs (AMD EPYC).", "HSE06 band edges of a bulk crystal in our DFT code, 2 runs (2 to 8 atoms): 6 to 15 s each on 16 vCPUs (AMD EPYC).", "r²SCAN+rVV10 relaxation of a slab in our DFT code, 3 runs (44 to 116 atoms): 36 to 1,280 s each on 16 vCPUs (Intel Xeon).", "r²SCAN+rVV10 single point of a slab in our DFT code, 3 runs (44 to 116 atoms): 42 to 344 s each on 16 vCPUs (Intel Xeon)."]}